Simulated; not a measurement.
{"formula": "Sn2As2Se5", "space_group": "P-3m1", "property": "band gap", "method": {"name": "HSE06, without phonons or spin–orbit coupling, but for the values that name the coupling", "program": "dft"}, "notes": ["HSE06's band edges were sought on its k-mesh, at points where the ground state's bands lie at or near their edges, and where its own levels pointed to a narrower gap. So a place that symmetry doesn't fix is usually taken from those bands, and is only rough.", "The change that spin–orbit coupling makes to the gap is from HSE06 made self-consistent with it.", "Coordinates of k are in the reciprocal axes of the conventional cell."], "values": {"band_gap_eV": 0.32, "gap_type": "indirect", "valence_top_at": "near k = (0.06, 0.06, 0)", "conduction_bottom_at": "Γ", "least_direct_gap_eV": 0.52, "least_direct_gap_at": "near k = (0.06, 0.06, 0)", "band_gap_with_spin_orbit_eV": 0.28, "least_direct_gap_with_spin_orbit_eV": 0.48}, "structure": {"cell": {"a": 3.957, "c": 16.295}, "sites": [["Sn", "2d", "1/3", "2/3", 0.115], ["As", "2c", 0, 0, 0.3322], ["Se", "1a", 0, 0, 0], ["Se", "2d", "1/3", "2/3", 0.4144], ["Se", "2d", "1/3", "2/3", 0.7742]], "relaxed_in": "r²SCAN+rVV10", "starting_structure": "a guess, made by putting other elements into a structure that a learned potential had relaxed, and scaling its cell"}, "ground_state": {"method": "r²SCAN+rVV10", "program": "dft", "energy_above_hull_meV_per_atom": 101, "band_gap_eV": 0.23, "band_gap_with_spin_orbit_eV": 0.2, "magnetic_order": "none"}, "notes_on_the_results": {"notes": ["At their nearest, the two edges' k-points lie 0.20 Å⁻¹ apart."], "on_the_method": {"known_error": "In our tests on 27 semiconductors to which it gave under 1 eV, HSE06 missed the measured gap by 0.2 eV on average."}}, "run_times": {"this_property": ["HSE06 single point with band energies, 6 runs (9 atoms): from 19 s (25 k-points, bands at 1 k-point) to 86 s (98 k-points, bands at 21 k-points) on 16 vCPUs (AMD EPYC), summing to 5.3 min.", "HSE06+SOC single point with band energies (9 atoms, 25 k-points, bands at 1 k-point): 1.9 min on 16 vCPUs (AMD EPYC).", "Together these used 1.9 vCPU-hours."]}}